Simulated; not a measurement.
{"reaction": "Ru(CO)4 + Cl2 → RuCl2(CO)4", "what": "Oxidative addition in the gas: the metal inserts into the Cl–Cl bond of Cl2.", "about": "One reaction of two uncharged molecules in the gas. The first is a precursor for atomic layer or chemical vapour deposition, a fragment of one or the product of its earlier exchanges, and the other a co-reactant, etchant, by-product or radical that it may meet. Such reactions run where doses overlap, and are only analogues of those on a surface. The reaction was listed by rule, so the same pair may react faster in another way, and its molecules may never have been made. Each is taken as a monomer, though some, such as BH3 and many of Al's, dimerise. Formulas show which atoms are joined, and no multiple bonds.", "method": {"program": "PySCF 2.15.1, in Gaussian basis sets with density fitting. Elements beyond Kr have scalar-relativistic core potentials, and lighter ones no relativity.", "search": "The learned potential OrbMol-v2 searched each molecule's shapes, conformers and spins. It sought the path from random guesses with the bonds half made, and by drawing the free molecules together, and followed each saddle down on both sides. Isomers of one complex are taken to interconvert freely.", "structures": "The lowest few forms of each molecule and the lowest path's saddles were relaxed in ωB97X-D3(BJ), in def2-TZVP with def2-SVP on C and H. So were that path's intermediates, and the reactants' complex and the deepest one where the potential binds them by over 34 kJ/mol, in one whole spin. That functional also gave the harmonic vibrations (by finite differences), the dipoles, the Mayer bond orders and the Hirshfeld charges, whose free atoms are spherical, spin-restricted Hartree–Fock ones.", "energies": "Single points on those structures in def2-TZVPD, with no counterpoise correction. ωB97M-V is the main method, and each molecule has the spin that is lowest in it. Open shells are unrestricted, and so is a singlet saddle, pair's complex or molecule with a partly filled d shell, where ωB97X-D3(BJ) finds that lower. Those states were tested for stability only in that functional, from which the others start. The d⁰ molecules of Cr, Ru and Os were tested too, unless a doubt says otherwise, but are taken as open shells only where all four functionals prefer that by 8 kJ/mol or more, since exact exchange favours it. Other singlet molecules are restricted and untested. r²SCAN has no exact exchange, and usually puts barriers too low. Spin–orbit coupling is left out, but for the levels of free O, OH and halogen atoms, which are from separate first-order PBE0 runs in our DFT code.", "CCSD(T)": "On restricted Hartree–Fock orbitals with a frozen core, in def2-TZVPP, plus MP2's change on going to def2-QZVPP. It isn't extrapolated to a complete basis. Transition metals' outer s and p shells, and the d shells of Ga to Br and In to I, are correlated in these valence bases with no counterpoise correction, which overbinds their saddles and complexes (by up to 26 kJ/mol, or 39%, in a few tests in MP2).", "thermal_terms": "Ideal gases at 1 bar, of rigid rotors with unscaled harmonic vibrations, each in one conformer. The entropy of modes under about 100 cm⁻¹ is damped by Grimme's formula. All the methods share these terms."}, "known_errors": ["Against measurements on small molecules, ωB97M-V missed three of our five marks. Its reaction enthalpies are off by 7 kJ/mol on average (8%) in 27 cases with no transition metal, which passed, and by 20 (24%) in 14 with one, which missed. Its 16 rates of abstraction are off threefold on average, which passed. Its 12 other rates are off twentyfold, and their changes between like cases by 106%, which missed. The worst are its only two of transition metals: Ti(NMe2)4 with NH3 is ten million times too slow, for no known reason, and Fe(CO)4 with H2, which changes spin, 20,000 times too fast. Its 20 activation energies are off by 7 kJ/mol (42%), which missed. In that order CCSD(T), which lacks that Ti case, is off by 6%, 16%, elevenfold, eightfold and 21%. Four more cases have no calculated rate. Nearly all the rates are of silanes and germanes, and none is of Mo, W, Ru, Rh or Ir, nor of an exchange between centres, a silylation, an addition to an oxo or a transfer of O.", "In 47 random cases with a rate, most of them small, a separate search from other random starts gave one over ten times higher in 1 (2%), by 300,000 times, and over ten times lower in 2.", "DFT refines only the potential's lowest saddle for a stage, unless that fails. "], "molecules": {"Ru(CO)4": {"spin": "singlet", "charges_e": ["Ru +0.13"], "dipole_D": 1.3, "symmetry_number": 2}, "Cl2": {"spin": "singlet", "reacting_bonds": ["Cl–Cl 1.98 Å, order 1.10"], "charges_e": ["Cl -0.00"], "dipole_D": 0.0, "symmetry_number": 2}, "RuCl2(CO)4": {"spin": "singlet", "reacting_bonds": ["Ru–Cl 2.38 Å, order 0.91"], "charges_e": ["Ru +0.31"], "dipole_D": 5.76, "symmetry_number": 2}}, "the_parted_bond_in_the_product": "Cl–Cl 3.40 Å, order 0.00", "reaction_enthalpy_at_298_K_kJ_mol": {"ωB97M-V": -355.5, "PW6B95-D3(BJ)": -325.9, "PBE0-D3(BJ)": -326.7, "r²SCAN-D4": -335.9, "CCSD(T)": -345.7, "range": "29.6 kJ/mol, 9% of their mean size", "signs": "agree"}, "of_which_zero_point_kJ_mol": 8.0, "reaction_entropy_at_298_K_J_mol_K": -160.2, "ωB97M-V_reaction_free_energy_at_1_bar_kJ_mol": {"100 °C": -295.5, "200 °C": -279.4, "300 °C": -263.4, "400 °C": -247.5}, "doubts": ["A single product has to lose its energy in collisions, so at a reactor's low pressure the rate can be far lower, or the product may fall apart in another way.", "Some of these results are doubtful; see the notes after them."], "notes_on_the_results": {"doubts": ["DFT didn't confirm the potential's lowest saddle for a stage of the singlet path, so the one given is from its next, which was up to 39 kJ/mol higher.", "Its highest saddle lies below the free reactants in electronic energy, where transition-state theory overstates the rate. No barrier was sought on the way into the complex before it."]}, "run_times": ["search over shapes, conformers and spins, with the learned potential OrbMol-v2, 3 runs (2 to 11 atoms): 12 to 77 s each on 4 vCPUs (AMD EPYC).", "ωB97X-D3(BJ) relaxations and vibrations, and single points in four functionals, in PySCF (9 atoms): 677 s on 8 vCPUs (AMD EPYC).", "ωB97X-D3(BJ) relaxations and vibrations, and single points in four functionals, in PySCF (2 atoms): 15 s on 4 vCPUs (Intel Xeon).", "ωB97X-D3(BJ) relaxations and vibrations, and single points in four functionals, in PySCF (11 atoms): 1,095 s on 16 vCPUs (AMD EPYC).", "search for a reaction's path, with the learned potential OrbMol-v2, 2 runs (11 atoms): 211 to 526 s each on 16 vCPUs (AMD EPYC).", "ωB97X-D3(BJ) saddle search and vibrations, and single points in four functionals, in PySCF (11 atoms): 13,199 s on 16 vCPUs (AMD EPYC).", "CCSD(T) in a triple-zeta basis, and MP2 in that and a quadruple-zeta one, in PySCF, 2 runs (11 atoms): 155 to 4,255 s each on 32 vCPUs (AMD EPYC, Intel Xeon).", "CCSD(T) in a triple-zeta basis, and MP2 in that and a quadruple-zeta one, in PySCF (9 atoms): 1,792 s on 16 vCPUs (AMD EPYC).", "CCSD(T) in a triple-zeta basis, and MP2 in that and a quadruple-zeta one, in PySCF (2 atoms): 20 s on 4 vCPUs (AMD EPYC)."]}